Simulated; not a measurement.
{"reaction": "SiH2I2 + OH → SiHI2 + H2O", "what": "Abstraction in the gas: OH takes H from Si.", "about": "One reaction of two uncharged molecules in the gas. The first is a precursor for atomic layer or chemical vapour deposition, a fragment of one or the product of its earlier exchanges, and the other a co-reactant, etchant, by-product or radical that it may meet. Such reactions run where doses overlap, and are only analogues of those on a surface. The reaction was listed by rule, so the same pair may react faster in another way, and its molecules may never have been made. Each is taken as a monomer, though some, such as BH3 and many of Al's, dimerise. Formulas show which atoms are joined, and no multiple bonds.", "method": {"program": "PySCF 2.15.1, in Gaussian basis sets with density fitting. Elements beyond Kr have scalar-relativistic core potentials, and lighter ones no relativity.", "search": "The learned potential OrbMol-v2 searched each molecule's shapes, conformers and spins. It sought the path from random guesses with the bonds half made, and by drawing the free molecules together, and followed each saddle down on both sides. Isomers of one complex are taken to interconvert freely.", "structures": "The lowest few forms of each molecule and the lowest path's saddles were relaxed in ωB97X-D3(BJ), in def2-TZVP with def2-SVP on C and H. So were that path's intermediates, and the reactants' complex and the deepest one where the potential binds them by over 34 kJ/mol, in one whole spin. That functional also gave the harmonic vibrations (by finite differences), the dipoles, the Mayer bond orders and the Hirshfeld charges, whose free atoms are spherical, spin-restricted Hartree–Fock ones.", "energies": "Single points on those structures in def2-TZVPD, with no counterpoise correction. ωB97M-V is the main method, and each molecule has the spin that is lowest in it. Open shells are unrestricted, and so is a singlet saddle, pair's complex or molecule with a partly filled d shell, where ωB97X-D3(BJ) finds that lower. Those states were tested for stability only in that functional, from which the others start. The d⁰ molecules of Cr, Ru and Os were tested too, unless a doubt says otherwise, but are taken as open shells only where all four functionals prefer that by 8 kJ/mol or more, since exact exchange favours it. Other singlet molecules are restricted and untested. r²SCAN has no exact exchange, and usually puts barriers too low. Spin–orbit coupling is left out, but for the levels of free O, OH and halogen atoms, which are from separate first-order PBE0 runs in our DFT code.", "CCSD(T)": "On restricted Hartree–Fock orbitals with a frozen core, in def2-TZVPP, plus MP2's change on going to def2-QZVPP. It isn't extrapolated to a complete basis. Transition metals' outer s and p shells, and the d shells of Ga to Br and In to I, are correlated in these valence bases with no counterpoise correction, which overbinds their saddles and complexes (by up to 26 kJ/mol, or 39%, in a few tests in MP2).", "thermal_terms": "Ideal gases at 1 bar, of rigid rotors with unscaled harmonic vibrations, each in one conformer. The entropy of modes under about 100 cm⁻¹ is damped by Grimme's formula. All the methods share these terms."}, "known_errors": ["Against measurements on small molecules, ωB97M-V missed three of our five marks. Its reaction enthalpies are off by 7 kJ/mol on average (8%) in 27 cases with no transition metal, which passed, and by 20 (24%) in 14 with one, which missed. Its 16 rates of abstraction are off threefold on average, which passed. Its 12 other rates are off twentyfold, and their changes between like cases by 106%, which missed. The worst are its only two of transition metals: Ti(NMe2)4 with NH3 is ten million times too slow, for no known reason, and Fe(CO)4 with H2, which changes spin, 20,000 times too fast. Its 20 activation energies are off by 7 kJ/mol (42%), which missed. In that order CCSD(T), which lacks that Ti case, is off by 6%, 16%, elevenfold, eightfold and 21%. Four more cases have no calculated rate. Nearly all the rates are of silanes and germanes, and none is of Mo, W, Ru, Rh or Ir, nor of an exchange between centres, a silylation, an addition to an oxo or a transfer of O.", "In 47 random cases with a rate, most of them small, a separate search from other random starts gave one over ten times higher in 1 (2%), by 300,000 times, and over ten times lower in 2.", "DFT refines only the potential's lowest saddle for a stage, unless that fails. "], "molecules": {"SiH2I2": {"spin": "singlet", "reacting_bonds": ["Si–H 1.48 Å, order 0.94"], "charges_e": ["Si +0.24"], "dipole_D": 0.84, "symmetry_number": 2}, "OH": {"spin": "doublet", "dipole_D": 1.75, "symmetry_number": 1}, "SiHI2": {"spin": "doublet", "dipole_D": 0.62, "symmetry_number": 1}, "H2O": {"spin": "singlet", "reacting_bonds": ["O–H 0.96 Å, order 1.00"], "dipole_D": 2.05, "symmetry_number": 2}}, "reaction_enthalpy_at_298_K_kJ_mol": {"ωB97M-V": -122.9, "PW6B95-D3(BJ)": -132.3, "PBE0-D3(BJ)": -133.8, "r²SCAN-D4": -133.9, "CCSD(T)": -128.8, "range": "11.0 kJ/mol, 8% of their mean size", "signs": "agree"}, "of_which_zero_point_kJ_mol": 9.3, "reaction_entropy_at_298_K_J_mol_K": 14.4, "ωB97M-V_reaction_free_energy_at_1_bar_kJ_mol": {"100 °C": -128.2, "200 °C": -129.5, "300 °C": -130.7, "400 °C": -131.9}, "paths": [{"whole_spin": "doublet", "tries": 276, "path": "None was found, which doesn't show that the reaction is slow."}], "run_times": ["search over shapes, conformers and spins, with the learned potential OrbMol-v2, 4 runs (2 to 5 atoms): 9 to 13 s each on 4 vCPUs (AMD EPYC, Intel Xeon).", "ωB97X-D3(BJ) relaxations and vibrations, and single points in four functionals, in PySCF, 4 runs (2 to 5 atoms): 7 to 191 s each on 4 vCPUs (AMD EPYC).", "search for a reaction's path, with the learned potential OrbMol-v2, 2 runs (7 atoms): 102 to 167 s each on 16 vCPUs (Intel Xeon).", "CCSD(T) in a triple-zeta basis, and MP2 in that and a quadruple-zeta one, in PySCF, 2 runs (4 to 5 atoms): 122 to 454 s each on 8 vCPUs (AMD EPYC).", "CCSD(T) in a triple-zeta basis, and MP2 in that and a quadruple-zeta one, in PySCF, 2 runs (2 to 3 atoms): 5 s each on 4 vCPUs (AMD EPYC)."]}